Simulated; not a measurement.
{"film": "amorphous Ga–Zn oxide (Ga:Zn = 5:1)", "defect": "one H in an oxygen vacancy", "series": "Single H atoms in oxygen vacancies in amorphous Ga–Zn oxide (Ga:Zn = 5:1), from site to site", "method": "Plane-wave PAW DFT in our DFT code, at the one k-point (¼, ¼, ¼) and at the film's own fixed lattice. r²SCAN found the structures, with the middle of a smooth cutoff at 330 eV in the searches and then at 540 eV. HSE06, DD-PBE0 and HISS are single points at those structures, at 510 eV. DD-PBE0 has 1/ε∞ = 0.309 of exact exchange, by the film's calculated ε∞, and HISS is a double range-separated hybrid. An even number of electrons was relaxed without spin, and then tested for a lower magnetic state in r²SCAN, but in the hybrids only at saddles with a narrow gap. \"HSE06, relaxed\" is no single point, but has each structure converged again in HSE06. At each charge DFT relaxed starting structures about the site, and for a full shell that stayed there a learned potential proposed more. The lowest form at the site was taken, which needn't be the lowest in the cell. Where hops were searched, it then settled, step by step, into any lower minimum that it reaches with its electrons kept, either over less than 0.2 eV or, if that minimum is no hop away, by a way no higher than its lowest hop. Values are for the settled form unless they say otherwise. Only forms with the H on metal were searched, and a hydroxyl beside trapped electrons may lie lower. Further electrons count as the defect's if a metal within 4.2 Å of the H has a good share of them, so their trap may be a new bond beside it. Some starts at −1 moved metals or an O by 1 to 3 Å to make room for one, and how fast such a form arises is unknown. The learned potential followed up only the first round of those starts, and only where that gave a new or lower form. A hop moves an O or H by over 1.5 Å to another site, or changes what an H is bonded to. It keeps any trapped electrons at every minimum and saddle on its way, and in r²SCAN has a barrier back of at least 0.15 eV. Its barrier is r²SCAN's highest saddle over the start, with no zero-point energy or correction for images. Where it has several, those within 0.1 eV of that one were tested too, and some lower ones, as where its prefactor is large. Its rate adds the waiting time over any of them that lengthens the wait by a quarter or more in some method. An untested one may still be the slowest. A rate is along that one way, and counts no time in any minimum but the start. A hop's end may fall further. A single hop may be undone, so these aren't the activation energies of diffusion. Climbing-image nudged elastic bands (NEBs) ran towards the likeliest neighbouring minima. A saddle was sought at each hump, and any that converged was relaxed down both sides, until saddles, or NEBs with no hump, joined the two ends, or a few rounds had run. The lowest hops found are given, with each sort of end in turn. Rates are from harmonic transition-state theory with quantum modes and no thermal expansion, times Skodje and Truhlar's tunnelling factor for a parabolic barrier. A prefactor is one saddle's rate divided by exp(−barrier/kT), so it includes the zero-point energy, which the barrier leaves out. Every method's rate has r²SCAN's prefactor, in which any other mode within 15 cm⁻¹ of zero counts as 15. The modes are the whole cell's, at the lower cutoff. Structures and charges are r²SCAN's. In, Ga and Zn count as bonded to O within 2.65, 2.35 and 2.5 Å, and to H within 2.45, 2.2 and 2.25. A bond to O is broken or made if it passes that by 0.15 Å on both sides. Coordinates are in Å from the O, the vacant site, the H or the middle of two H.", "film's_making": "The film is modelled by 8 cubic, periodic and stoichiometric cells of 174 atoms, with no surface and no hydrogen of their own. A learned potential cooled each from a melt, at 10 K/ps from 1,900 to 700 K, at no pressure. r²SCAN relaxed the cells to zero pressure, though a cube keeps a shear stress of about 1 GPa, and aged them: it put a vacancy (neutral, and +2) or a proton at each O, or a hydride beside each metal atom, relaxed, undid that and relaxed again, and kept any form that was over 0.04 eV lower with no O–O or metal–metal bond. A wider search can still find lower ones. A sputtered or ALD film isn't made so, and its structure may differ.", "known_errors": "At 34 sites r²SCAN's search was repeated with twice the effort and another seed. Of their 50 lowest barriers, 37 stayed within 0.05 eV. The rest moved by a median of 24%, and three several-fold, mostly as the defect began in another form. At the full cutoff and with opposite finite differences, 12 hops' r²SCAN prefactors moved by 0.08 of a decade (root mean square; 20%), but the harmonic approximation itself wasn't tested. Converged again in cells eight times as large, in r²SCAN at the lower cutoff, 61 barriers moved by 0.10 eV (root mean square; 12% of their mean), and most where the defect rearranges the film widely. Nine more had saddles whose filled level lay over r²SCAN's conduction edge or within 0.3 eV of it, and at least four of those ionised. Even with their electrons kept at the defect, the nine fell by 25% on average (17% in HSE06 at those structures), and two by over 75%. At the same structures, 31 r²SCAN barriers differed in VASP by 0.05 eV (root mean square; 6%). Against the RPA at the same structures, 36 barriers of defects with H were on average 12% lower in r²SCAN, and 7 to 8% in HSE06 and DD-PBE0, while HISS's scattered by 12%. For 24 of bare vacancies, the root mean square difference was 5% in HSE06 and DD-PBE0, 10% in r²SCAN and 14% in HISS.", "lab_check": "We found no measured barrier or rate that is known to be this defect's, so these values are unchecked. Models of films' anneals and transistors' drift that were built on like calculations have missed their tests against measurements.", "cell": {"atoms": "Ga60 Zn12 O102", "side_Å": 12.77, "film's_density_g/cm³": 5.2}, "site": "cell 1, site 136 (Ga3), an O that was chosen at random, apart from its cell's others", "charges": [{"charge": "+1", "start": {"vacant_O_site_in_the_perfect_film": {"its_metals_(and_how_many_O_each_has)": "Ga at 1.83 Å (4 O), Ga at 1.86 Å (4 O), Ga at 1.93 Å (5 O)", "Bader_charge_e": -1.3, "electron's_potential_energy_over_the_mean_at_O_eV": -0.29}, "hydrogen_is": "H on metal", "hydrogen": [{"nearest_O_Å": 2.418, "its_metals": "Ga at 1.58 Å (3 O), Ga at 2.06 Å (5 O)", "Bader_charge_e": -0.45}]}, "search": "53 relaxations at neighbouring places, 31 NEBs and 39 saddles", "hops": [{"hop": "from H on metal to a hydroxyl", "saddles_on_the_way": 4, "H_moves_Å": [2.66], "film's_change": {"furthest_move": "Zn by 1.18 Å", "move_over_0.5_Å": "1 Zn, 4 Ga and 5 O", "bonds_broken": "5 Ga–O and 1 Zn–O", "bonds_made": "4 Ga–O and 2 Zn–O"}, "saddle": {"its_unstable_mode_moves_most": "H", "hydrogen": [{"nearest_O_Å": 1.453, "its_metals": "Ga at 1.88 Å (3 O), Ga at 1.88 Å (3 O)", "Bader_charge_e": -0.08}], "atoms_within_3.5_Å_of_the_moving_H_xyz": "H 0.00 0.00 0.00; O 0.06 -0.01 -1.45; Ga 1.75 -0.07 0.67; Ga -1.02 0.85 1.34; O 1.98 1.42 -0.46; O -1.43 2.31 0.33; Ga -1.40 -0.63 -2.31; Ga 1.34 0.98 -2.32; O -2.67 0.02 -1.10; O 0.24 -3.00 0.67; O -2.13 -1.87 1.23; O 2.96 -1.16 -0.11; Zn -1.44 -2.92 -0.35; Ga -0.57 -2.35 2.23; O -0.22 1.53 2.92; O -2.80 0.68 1.93; O 2.60 0.31 2.30", "imaginary_wavenumber_cm⁻¹": 1209}, "end": {"hydrogen_is": "a hydroxyl", "hydrogen": [{"nearest_O_Å": 0.99, "next_O_Å": 1.81, "between_those_O_Å": 2.8, "nearest_O's_metals": "Ga at 1.87 Å (5 O), Ga at 1.87 Å (4 O)", "Bader_charge_e": 0.62}], "trapped_electrons": {"in_a_bond_whose_level_is_mixed_with_r²SCAN's_highest_valence_state,_or_lies_under_it": "Ga with 3 O (and gains 0.67 e), Ga with 3 O (and gains 0.57 e)", "closest_of_those_metals": "Ga–Ga at 2.61 Å, against 3.22 in the perfect film"}}, "end_over_the_start_eV": {"r²SCAN": -0.22, "HSE06": -0.3, "DD-PBE0": -0.29, "HISS": -0.25, "HSE06, relaxed": -0.3}, "barrier_eV": {"r²SCAN": 0.98, "HSE06": 1.02, "DD-PBE0": 1.07, "HISS": 1.17, "HSE06, relaxed": 1.03}, "barrier's_range_across_methods": {"eV": 0.19, "percent_of_their_mean": 18}, "zero-point_change_eV": -0.07, "rates": {"100 °C": {"prefactor_THz": 130.0, "log10_of_the_rate_per_second": {"r²SCAN": 0.9, "HSE06": 0.3, "DD-PBE0": -0.3, "HISS": -1.6, "HSE06, relaxed": 0.2}, "range_in_decades": 2.6, "H's_rate_over_D's": 3.9}, "250 °C": {"prefactor_THz": 47.0, "log10_of_the_rate_per_second": {"r²SCAN": 4.3, "HSE06": 3.8, "DD-PBE0": 3.4, "HISS": 2.4, "HSE06, relaxed": 3.7}, "range_in_decades": 1.8, "H's_rate_over_D's": 2.3}, "400 °C": {"prefactor_THz": 31.0, "log10_of_the_rate_per_second": {"r²SCAN": 6.2, "HSE06": 5.8, "DD-PBE0": 5.5, "HISS": 4.8, "HSE06, relaxed": 5.8}, "range_in_decades": 1.4, "H's_rate_over_D's": 1.9}}}, {"hop": "from H on metal to a hydroxyl", "saddles_on_the_way": 3, "H_moves_Å": [2.52], "film's_change": {"furthest_move": "Zn by 1.17 Å", "move_over_0.5_Å": "2 Zn, 3 Ga and 4 O", "bonds_broken": "6 Ga–O and 2 Zn–O", "bonds_made": "4 Ga–O and 2 Zn–O"}, "saddle": {"its_unstable_mode_moves_most": "H", "hydrogen": [{"nearest_O_Å": 1.381, "next_O_Å": 2.54, "between_those_O_Å": 2.67, "nearest_O's_metals": "Zn at 1.96 Å (4 O), Ga at 1.99 Å (5 O), Zn at 2.00 Å (4 O)", "its_metals": "Ga at 1.72 Å (3 O), Ga at 2.19 Å (5 O)", "Bader_charge_e": 0.07}], "atoms_within_3.5_Å_of_the_moving_H_xyz": "H 0.00 0.00 0.00; O -0.40 -1.32 0.04; Ga 1.01 1.39 -0.04; Ga -1.28 -0.60 1.68; O -2.46 0.30 0.51; Zn -2.06 -1.18 -0.99; O 0.40 -0.63 2.47; O 2.45 0.47 -0.75; O -0.73 1.68 -2.16; Zn 0.84 -2.66 -0.79; Ga -1.99 2.25 0.63; O 1.95 1.94 1.60; Ga 1.26 -2.22 2.08; O 2.35 -2.36 0.63; O 1.28 2.96 -1.12", "imaginary_wavenumber_cm⁻¹": 1108}, "end": {"hydrogen_is": "a hydroxyl", "hydrogen": [{"nearest_O_Å": 0.97, "next_O_Å": 2.48, "between_those_O_Å": 3.09, "nearest_O's_metals": "Ga at 1.99 Å (5 O), Zn at 2.05 Å (4 O)", "Bader_charge_e": 0.58}], "trapped_electrons": {"in_a_bond_whose_level_is_mixed_with_r²SCAN's_highest_valence_state,_or_lies_under_it": "Ga with 3 O (and gains 0.64 e), Ga with 3 O (and gains 0.59 e)", "closest_of_those_metals": "Ga–Ga at 2.57 Å, against 3.22 in the perfect film"}}, "end_over_the_start_eV": {"r²SCAN": -0.43, "HSE06": -0.5, "DD-PBE0": -0.49, "HISS": -0.45, "HSE06, relaxed": -0.48}, "barrier_eV": {"r²SCAN": 1.34, "HSE06": 1.39, "DD-PBE0": 1.44, "HISS": 1.53, "HSE06, relaxed": 1.4}, "barrier's_range_across_methods": {"eV": 0.19, "percent_of_their_mean": 13}, "zero-point_change_eV": -0.05, "rates": {"100 °C": {"prefactor_THz": 46.0, "log10_of_the_rate_per_second": {"r²SCAN": -4.4, "HSE06": -5.1, "DD-PBE0": -5.8, "HISS": -6.9, "HSE06, relaxed": -5.2}, "range_in_decades": 2.5, "H's_rate_over_D's": 3.1}, "250 °C": {"prefactor_THz": 21.0, "log10_of_the_rate_per_second": {"r²SCAN": 0.5, "HSE06": -0.1, "DD-PBE0": -0.5, "HISS": -1.4, "HSE06, relaxed": -0.1}, "range_in_decades": 1.8, "H's_rate_over_D's": 2.1}, "400 °C": {"prefactor_THz": 16.0, "log10_of_the_rate_per_second": {"r²SCAN": 3.2, "HSE06": 2.8, "DD-PBE0": 2.4, "HISS": 1.8, "HSE06, relaxed": 2.7}, "range_in_decades": 1.4, "H's_rate_over_D's": 1.8}}}, {"hop": "H moves among the metals", "saddles_on_the_way": 4, "H_moves_Å": [2.56], "film's_change": {"furthest_move": "Zn by 2.12 Å", "move_over_0.5_Å": "3 Zn, 5 O and 1 Ga", "bonds_broken": "4 Ga–O and 3 Zn–O", "bonds_made": "3 Ga–O and 3 Zn–O"}, "saddle": {"its_unstable_mode_moves_most": "O", "hydrogen": [{"nearest_O_Å": 2.353, "its_metals": "Ga at 1.61 Å (3 O), Zn at 1.70 Å (3 O)", "Bader_charge_e": -0.4}], "moving_O's_metals": "Ga at 1.79 Å (4 O), Ga at 1.79 Å (4 O)", "atoms_within_3.5_Å_of_the_moving_O_xyz": "O 0.00 0.00 0.00; Ga 0.42 -1.52 0.84; Ga -0.55 1.67 0.35; H 1.77 -0.27 -1.53; Ga 2.71 0.62 -0.57; O -2.34 1.60 0.86; O 0.43 2.38 1.80; O 1.43 -2.64 -0.26; O -1.22 0.04 2.78; O 1.95 -1.35 1.92; O -2.03 0.81 -2.20; Zn 1.44 -1.85 -2.07; O 0.48 1.41 -2.78; O -0.84 -2.50 1.80; Ga -2.75 0.03 1.67; O -0.77 3.09 -0.75; Ga -0.66 0.19 -3.32", "imaginary_wavenumber_cm⁻¹": 137}, "end": {"hydrogen_is": "H on metal", "hydrogen": [{"nearest_O_Å": 2.508, "its_metals": "Zn at 1.61 Å (3 O), Ga at 1.96 Å (4 O)", "Bader_charge_e": -0.46}]}, "end_over_the_start_eV": {"r²SCAN": 1.08, "HSE06": 1.03, "DD-PBE0": 1.01, "HISS": 0.99, "HSE06, relaxed": 1.04}, "barrier_eV": {"r²SCAN": 1.5, "HSE06": 1.44, "DD-PBE0": 1.4, "HISS": 1.32, "HSE06, relaxed": 1.45}, "barrier's_range_across_methods": {"eV": 0.18, "percent_of_their_mean": 13}, "zero-point_change_eV": 0.04, "rates": {"100 °C": {"prefactor_THz": 0.5, "log10_of_the_rate_per_second": {"r²SCAN": -8.6, "HSE06": -7.8, "DD-PBE0": -7.3, "HISS": -6.1, "HSE06, relaxed": -7.9}, "range_in_decades": 2.5, "H's_rate_over_D's": 1.0}, "250 °C": {"prefactor_THz": 0.72, "log10_of_the_rate_per_second": {"r²SCAN": -2.6, "HSE06": -2.0, "DD-PBE0": -1.7, "HISS": -0.8, "HSE06, relaxed": -2.1}, "range_in_decades": 1.8, "H's_rate_over_D's": 1.0}, "400 °C": {"prefactor_THz": 0.85, "log10_of_the_rate_per_second": {"r²SCAN": 0.7, "HSE06": 1.1, "DD-PBE0": 1.4, "HISS": 2.1, "HSE06, relaxed": 1.1}, "range_in_decades": 1.4, "H's_rate_over_D's": 1.0}}}]}], "note_on_the_runs": "A run of rough relaxations has up to four, with the time of all and the steps of the longest.", "run_times": ["rough r²SCAN relaxations of a search, in our DFT code, 18 runs (174 atoms): 505 to 2,809 s each on 4 vCPUs (AMD EPYC, Intel Xeon).", "rough r²SCAN bands, with their saddles and descents, in our DFT code, 27 runs (174 atoms): 435 to 8,742 s each on 4 vCPUs (AMD EPYC, Intel Xeon).", "rough r²SCAN bands, with their saddles and descents, in our DFT code, 4 runs (174 atoms): 551 to 1,445 s each on 8 vCPUs (AMD EPYC, AMD EPYC 9755).", "r²SCAN saddle search and single point, in our DFT code, 3 runs (174 atoms): 401 to 527 s each on 8 vCPUs (AMD EPYC 9755).", "single points in HSE06, DD-PBE0, HISS, with the search for lower states, in our DFT code, 6 runs (174 atoms): 37 to 72 s each on one H100.", "HSE06 saddle search and single point, in our DFT code, 3 runs (174 atoms): 27 to 41 s each on one H100.", "r²SCAN relaxation and single point, in our DFT code, 3 runs (174 atoms): 272 to 363 s each on 8 vCPUs (AMD EPYC 9755).", "HSE06 relaxation and single point, in our DFT code, 3 runs (174 atoms): 24 to 29 s each on one H100.", "the whole cell's rough r²SCAN force constants, by finite differences, in our DFT code, 4 runs (174 atoms): 178 to 201 s each on one H100."]}